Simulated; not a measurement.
{"material": "I4/mmm Ba₂HfS₄(001) on Pm-3m CsHgF₃(100)", "family": "junctions of semiconductors and insulators", "design": {"substrate": "CsHgF3", "film": "Ba2HfS4", "fit": 1}, "method": "One abrupt interface between two stoichiometric slabs in vacuum, at 0 K, with the film strained to the substrate. Indices are on the axes of each space group's standard setting. Each crystal was relaxed beforehand in r²SCAN+rVV10 in VASP. The learned potential PET-MAD ranked its faces and endings, and with D3 chose the arrangement, and but for magnetic metals and some other magnets set the film's thinning and inner displacements and each slab's far face, which DFT holds as they are. r²SCAN+rVV10 in our DFT code (PAW, 480 eV, dipole correction) relaxed up to 6 Å on each side of the interface, and the same atoms of each slab alone, for up to three pairs of endings. The values are those of the pair with the highest work of separation less the cost of its two cuts, which is the potential's less what the bare slabs gain in DFT. Band edges are those of the unstrained bulk crystals in HSE06, plus any spin–orbit shift from r²SCAN in VASP, lined up by the atoms' potentials in each slab's middle, and followed to the interface along any field there.", "check_against_measurements": {"summary": "The valence offsets were compared with published measurements on 103 pairs, whatever face was measured, and the conduction offsets on 40, many of them derived from measured gaps. They were 0.91 and 0.93 eV off (root mean square). Half of the valence offsets were within 0.38 eV, but 19 missed by over 1 eV, and the worst by 3.9 eV. Sorted afterwards, those with a face that is said to be made neutral by a partly filled plane, or with a warning of a field, did no better than predicting no change, and those with a gap of over 6 eV were about 1.2 eV off. The work and the dipole are unchecked. About a fifth of the library was added after this comparison: most of its magnets, ordered alloys and semimetals, every crystal of over 24 atoms, and those with Pr, Nd or a noble gas.", "properties": {"valence offset": {"bar": "missed, with a mean error in a change of 0.92 eV, against a bar of 0.35 and 1.76 for predicting no change", "least_change_taken_as_resolved": "0.95 eV"}, "conduction offset": {"bar": "missed, with a mean error in a change of 0.70 eV, against a bar of 0.35 and 1.42 for predicting no change", "least_change_taken_as_resolved": "0.95 eV"}}}, "known_limit": "Our DFT code often warns that a k-mesh, which is shifted off Γ, lacks the crystal's symmetry. For 107 bulk crystals with that warning, the HSE06 gaps were within 0.1 eV of VASP's. Its effect on the slabs is untested.", "warnings": ["Nothing tests how far the two crystals would react in time, or whether this interface could be grown. Other faces, endings or oxygen contents can give very different values."], "caution": "Some of these results are doubtful; see the notes after them.", "substrate": {"formula": "CsHgF3", "space_group": "Pm-3m", "lattice_lengths_A": [4.573, 4.573, 4.573], "face": "(100)", "cells_in_the_ending": 1, "outer_planes_before_relaxing": "HgF₂, CsF at 2.3 Å", "on_the_relaxed_bare_face": "each element's outermost atom lies at a depth of 0.0 Å for Hg, 0.0 Å for F and 2.3 Å for Cs", "hse06_gap_eV": 2.33, "r2scan_rvv10_gap_without_spin_orbit_coupling_eV": 1.19, "spin_orbit_coupling_included": true, "bare_ionisation_energy_eV": 6.97, "bare_electron_affinity_eV": 4.64}, "film": {"formula": "Ba2HfS4", "space_group": "I4/mmm", "lattice_lengths_A": [4.922, 4.922, 15.737], "face": "(001)", "cells_in_the_ending": 1, "outer_planes_before_relaxing": "S, Ba at 0.3 Å, HfS₂ at 2.6 Å", "on_the_relaxed_bare_face": "each element's outermost atom lies at a depth of 0.0 Å for S, 0.4 Å for Ba and 2.5 Å for Hf", "note": "The lattice lengths are the unstrained crystal's, and the bare levels the strained film's.", "hse06_gap_eV": 1.62, "r2scan_rvv10_gap_without_spin_orbit_coupling_eV": 1.15, "spin_orbit_coupling_included": true, "bare_ionisation_energy_eV": 5.02, "bare_electron_affinity_eV": 3.4}, "fit": "4 cells of Ba₂HfS₄(001) on 5 of CsHgF₃(100), with [100] along [012], in 104.5 Å² and 209 atoms; the film is strained by +3.9% and +3.9% in the plane and −1.8% along its normal", "values": {"valence_offset_eV": 0.66, "conduction_offset_eV": -0.05, "work_of_separation_J_per_m2": 1.38, "shortest_distance_across_A": 2.38, "interface_dipole_eV": -1.29, "alignment": "between types I and II, as the two conduction edges are nearly level"}, "standard_errors": {}, "definitions": {"valence_offset_eV": "The film's valence edge less the substrate's.", "conduction_offset_eV": "The film's conduction edge less the substrate's.", "work_of_separation_J_per_m2": "The energy to part the interface into two relaxed slabs, with the film still strained.", "shortest_distance_across_A": "The shortest distance between an atom of the substrate and one of the film.", "interface_dipole_eV": "How far joining raises the film's levels against the substrate's, from where a common vacuum level puts them."}, "search": ["the learned potential PET-MAD, with D3's dispersion, relaxed 32 placings of 2 pairs of endings, and has a work of separation of 1.36 J/m² for this one", "CsHgF₃ ends, before relaxing and in one cell of its face, in HgF₂, CsF at 2.3 Å", "Ba₂HfS₄ ends, before relaxing and in one cell of its face, in S, Ba at 0.3 Å, HfS₂ at 2.6 Å"], "other_endings": ["in the same DFT with CsHgF₃ ending in CsF, HgF₂ at 2.3 Å, which ranks 1.00 J/m² behind: valence offset +2.09 eV, conduction offset +1.38 eV, dipole +1.14 eV and work of separation 0.38 J/m², with a bare ionisation energy of 5.97 eV for CsHgF₃ and Ba–F nearest across (its joined cell's furthest atom, of F, moved 0.76 Å; less sure, for a field in a slab and charge in r²SCAN's own bands)"], "bonding": "shortest distance across 2.38 Å (S–Hg, the film's atom first); contacts within 1.17 times their covalent radii and 0.7 Å of both atoms' shortest: S–Hg 4.8 per nm² at 2.38–2.46 Å, Ba–F 9.6 per nm² at 2.45–2.62 Å", "structure": {"cell_A": [[4.573, 9.145, 0.0], [-9.145, 4.573, 0.0], [0.0, 0.0, 57.6]], "symbols": "Cs F Hg F F Cs F Hg F F Cs F Hg F F Cs F Hg F F Cs F Hg F F Cs F Hg F F Cs F Hg F F Cs F Hg F F Cs F Hg F F Cs F Hg F F Cs F Hg F F Cs F Hg F F Cs F Hg F F Cs F Hg F F Cs F Hg F F Cs F Hg F F Cs F Hg F F Cs F Hg F F Cs F Hg F F Cs F Hg F F Cs F Hg F F Cs F Hg F F Cs F Hg F F Cs F Hg F F Cs F Hg F F S Ba Hf S S Ba S S Ba Hf S S Ba S S Ba Hf S S Ba S S Ba Hf S S Ba S S Ba Hf S S Ba S S Ba Hf S S Ba S S Ba Hf S S Ba S S Ba Hf S S Ba S S Ba Hf S S Ba S S Ba Hf S S Ba S S Ba Hf S S Ba S S Ba Hf S S Ba S", "substrate_atoms": 125, "positions_from_the_learned_potential_A": [[-4.58, 4.57, 7.46], [-2.29, 6.86, 7.25], [-2.29, 6.86, 9.49], [-4.58, 6.85, 9.54], [-2.29, 4.57, 9.54], [-4.58, 4.57, 11.83], [-2.29, 6.86, 11.78], [-2.29, 6.86, 14.07], [-4.57, 6.86, 14.07], [-2.29, 4.57, 14.07], [-4.57, 4.57, 16.35], [-2.29, 6.86, 16.35], [-2.29, 6.86, 18.64], [-4.57, 6.86, 18.64], [-2.29, 4.57, 18.64], [-4.57, 4.57, 20.93], [-2.29, 6.86, 20.93], [-2.29, 6.86, 23.21], [-4.57, 6.86, 23.21], [-2.29, 4.57, 23.21], [-4.66, 4.56, 25.42], [-2.39, 6.95, 25.66], [-2.75, 6.66, 27.8], [-4.82, 7.97, 27.81], [-2.55, 4.34, 27.41], [-4.58, 9.14, 7.46], [-2.29, 11.43, 7.25], [-2.29, 11.43, 9.49], [-4.58, 11.42, 9.54], [-2.29, 9.15, 9.54], [-4.58, 9.14, 11.83], [-2.29, 11.43, 11.78], [-2.29, 11.43, 14.07], [-4.57, 11.43, 14.07], [-2.29, 9.15, 14.07], [-4.57, 9.15, 16.35], [-2.29, 11.43, 16.35], [-2.29, 11.43, 18.64], [-4.57, 11.43, 18.64], [-2.29, 9.15, 18.64], [-4.57, 9.15, 20.93], [-2.29, 11.43, 20.93], [-2.29, 11.43, 23.21], [-4.57, 11.43, 23.21], [-2.29, 9.15, 23.21], [-4.57, 9.28, 25.3], [-2.23, 11.4, 25.72], [-1.78, 11.32, 27.92], [-4.06, 10.93, 27.92], [-2.12, 8.81, 28.82], [4.57, 9.14, 7.46], [-6.87, 6.86, 7.25], [-6.86, 6.86, 9.49], [-0.0, 2.27, 9.54], [-6.87, 4.57, 9.54], [4.57, 9.14, 11.83], [-6.86, 6.86, 11.78], [-6.86, 6.86, 14.07], [0.0, 2.29, 14.07], [-6.86, 4.57, 14.07], [0.0, 0.0, 16.35], [-6.86, 6.86, 16.35], [-6.86, 6.86, 18.64], [0.0, 2.29, 18.64], [-6.86, 4.57, 18.64], [0.0, 0.0, 20.93], [-6.86, 6.86, 20.93], [-6.86, 6.86, 23.21], [0.0, 2.29, 23.21], [-6.86, 4.57, 23.21], [-8.85, 4.57, 25.53], [-6.89, 6.94, 25.6], [-7.13, 7.42, 27.75], [-0.31, 2.42, 27.79], [-6.7, 4.97, 27.87], [-0.01, 4.57, 7.46], [2.28, 6.86, 7.25], [2.28, 6.86, 9.49], [-0.0, 6.85, 9.54], [2.28, 4.57, 9.54], [-0.0, 4.57, 11.83], [2.28, 6.86, 11.78], [2.29, 6.86, 14.07], [0.0, 6.86, 14.07], [2.29, 4.57, 14.07], [0.0, 4.57, 16.35], [2.29, 6.86, 16.35], [2.29, 6.86, 18.64], [0.0, 6.86, 18.64], [2.29, 4.57, 18.64], [0.0, 4.57, 20.93], [2.29, 6.86, 20.93], [2.29, 6.86, 23.21], [0.0, 6.86, 23.21], [2.29, 4.57, 23.21], [-0.29, 4.5, 25.48], [2.57, 7.34, 25.47], [2.61, 6.98, 27.82], [-0.58, 5.87, 28.82], [2.12, 5.14, 26.95], [-0.01, 9.14, 7.46], [-2.29, 2.29, 7.25], [-2.29, 2.29, 9.49], [-0.0, 11.42, 9.54], [2.28, 9.15, 9.54], [-0.0, 9.14, 11.83], [-2.29, 2.28, 11.78], [-2.29, 2.29, 14.07], [-0.0, 11.43, 14.07], [2.29, 9.15, 14.07], [0.0, 9.15, 16.35], [-2.29, 2.29, 16.35], [-2.29, 2.29, 18.64], [-0.0, 11.43, 18.64], [2.29, 9.15, 18.64], [0.0, 9.15, 20.93], [-2.29, 2.29, 20.93], [-2.29, 2.29, 23.21], [-0.0, 11.43, 23.21], [2.29, 9.15, 23.21], [-0.05, 9.07, 25.09], [-2.0, 1.82, 25.46], [2.12, 10.28, 27.64], [-4.21, 2.11, 26.91], [0.51, 8.29, 27.66], [3.59, 8.69, 50.35], [0.18, 7.57, 49.88], [3.6, 8.71, 47.88], [1.32, 9.85, 47.84], [2.46, 6.42, 47.84], [0.17, 7.56, 45.68], [3.6, 8.7, 45.31], [0.17, 7.56, 42.63], [3.6, 8.7, 42.26], [0.17, 7.56, 40.11], [2.46, 6.42, 40.11], [1.31, 9.85, 40.11], [-3.26, 6.42, 37.95], [0.17, 7.56, 37.59], [3.6, 8.7, 34.9], [0.17, 7.56, 34.54], [-3.22, 6.39, 32.44], [-0.91, 5.33, 32.37], [-2.16, 8.75, 32.35], [-0.02, 7.96, 30.01], [-3.67, 6.14, 30.02], [1.31, 4.12, 50.35], [-2.1, 2.99, 49.88], [1.32, 4.13, 47.88], [-0.97, 5.27, 47.84], [0.17, 1.84, 47.84], [-2.12, 2.99, 45.68], [1.31, 4.13, 45.31], [-2.12, 2.99, 42.63], [1.31, 4.13, 42.26], [-2.12, 2.99, 40.11], [0.17, 1.84, 40.11], [-0.97, 5.27, 40.11], [-0.97, 10.99, 37.95], [-2.12, 2.98, 37.59], [1.31, 4.13, 34.9], [-2.11, 2.99, 34.54], [-0.98, 11.05, 32.41], [1.3, 9.83, 32.45], [-4.42, 4.15, 32.67], [-1.57, 3.72, 29.61], [-0.49, 11.43, 29.95], [-0.98, 10.98, 50.35], [-4.39, 9.85, 49.88], [-0.97, 10.99, 47.88], [-3.26, 12.13, 47.84], [-2.11, 8.7, 47.84], [-4.4, 9.84, 45.68], [-0.97, 10.99, 45.31], [-4.4, 9.85, 42.63], [-0.97, 10.99, 42.26], [-4.4, 9.85, 40.11], [-2.12, 8.7, 40.11], [-3.26, 12.13, 40.11], [1.31, 4.13, 37.95], [-4.4, 9.84, 37.59], [-0.97, 10.99, 34.9], [-4.4, 9.85, 34.54], [1.38, 4.1, 32.39], [-5.52, 7.55, 32.63], [2.48, 6.44, 32.29], [-4.35, 9.38, 29.9], [1.69, 3.95, 29.93], [-3.27, 6.4, 50.35], [-6.68, 5.28, 49.88], [-3.26, 6.42, 47.88], [-5.54, 7.56, 47.84], [-4.4, 4.13, 47.84], [-6.69, 5.27, 45.68], [-3.26, 6.41, 45.31], [-6.69, 5.27, 42.63], [-3.26, 6.42, 42.26], [-6.69, 5.27, 40.11], [-4.4, 4.13, 40.11], [-5.55, 7.56, 40.11], [3.6, 8.7, 37.95], [-6.69, 5.27, 37.59], [-3.26, 6.42, 34.9], [-6.69, 5.27, 34.54], [3.52, 8.71, 32.5], [-3.33, 12.12, 32.24], [0.11, 1.81, 32.28], [-6.62, 5.17, 30.3], [3.23, 8.81, 29.25]], "relaxed_positions_A": [[-4.58, 4.57, 7.46], [-2.29, 6.86, 7.25], [-2.29, 6.86, 9.49], [-4.58, 6.85, 9.54], [-2.29, 4.57, 9.54], [-4.58, 4.57, 11.83], [-2.29, 6.86, 11.78], [-2.29, 6.86, 14.07], [-4.57, 6.86, 14.07], [-2.29, 4.57, 14.07], [-4.57, 4.57, 16.35], [-2.29, 6.86, 16.35], [-2.29, 6.86, 18.64], [-4.57, 6.86, 18.64], [-2.29, 4.57, 18.64], [-4.57, 4.57, 20.93], [-2.29, 6.86, 20.93], [-2.29, 6.86, 23.21], [-4.57, 6.86, 23.21], [-2.29, 4.57, 23.21], [-4.69, 4.59, 25.45], [-2.39, 6.93, 25.59], [-2.72, 6.65, 27.74], [-4.81, 7.91, 27.76], [-2.57, 4.34, 27.37], [-4.58, 9.14, 7.46], [-2.29, 11.43, 7.25], [-2.29, 11.43, 9.49], [-4.58, 11.42, 9.54], [-2.29, 9.15, 9.54], [-4.58, 9.14, 11.83], [-2.29, 11.43, 11.78], [-2.29, 11.43, 14.07], [-4.57, 11.43, 14.07], [-2.29, 9.15, 14.07], [-4.57, 9.15, 16.35], [-2.29, 11.43, 16.35], [-2.29, 11.43, 18.64], [-4.57, 11.43, 18.64], [-2.29, 9.15, 18.64], [-4.57, 9.15, 20.93], [-2.29, 11.43, 20.93], [-2.29, 11.43, 23.21], [-4.57, 11.43, 23.21], [-2.29, 9.15, 23.21], [-4.56, 9.28, 25.3], [-2.23, 11.4, 25.66], [-1.79, 11.28, 27.88], [-4.05, 10.93, 27.83], [-2.11, 8.83, 28.66], [4.57, 9.14, 7.46], [-6.87, 6.86, 7.25], [-6.86, 6.86, 9.49], [-0.0, 2.27, 9.54], [-6.87, 4.57, 9.54], [4.57, 9.14, 11.83], [-6.86, 6.86, 11.78], [-6.86, 6.86, 14.07], [0.0, 2.29, 14.07], [-6.86, 4.57, 14.07], [0.0, 0.0, 16.35], [-6.86, 6.86, 16.35], [-6.86, 6.86, 18.64], [0.0, 2.29, 18.64], [-6.86, 4.57, 18.64], [0.0, 0.0, 20.93], [-6.86, 6.86, 20.93], [-6.86, 6.86, 23.21], [0.0, 2.29, 23.21], [-6.86, 4.57, 23.21], [-8.87, 4.59, 25.55], [-6.9, 6.96, 25.55], [-7.13, 7.42, 27.73], [-0.3, 2.41, 27.74], [-6.68, 5.01, 27.83], [-0.01, 4.57, 7.46], [2.28, 6.86, 7.25], [2.28, 6.86, 9.49], [-0.0, 6.85, 9.54], [2.28, 4.57, 9.54], [-0.0, 4.57, 11.83], [2.28, 6.86, 11.78], [2.29, 6.86, 14.07], [0.0, 6.86, 14.07], [2.29, 4.57, 14.07], [0.0, 4.57, 16.35], [2.29, 6.86, 16.35], [2.29, 6.86, 18.64], [0.0, 6.86, 18.64], [2.29, 4.57, 18.64], [0.0, 4.57, 20.93], [2.29, 6.86, 20.93], [2.29, 6.86, 23.21], [0.0, 6.86, 23.21], [2.29, 4.57, 23.21], [-0.29, 4.49, 25.49], [2.55, 7.33, 25.42], [2.59, 6.95, 27.79], [-0.57, 5.84, 28.66], [2.15, 5.13, 26.89], [-0.01, 9.14, 7.46], [-2.29, 2.29, 7.25], [-2.29, 2.29, 9.49], [-0.0, 11.42, 9.54], [2.28, 9.15, 9.54], [-0.0, 9.14, 11.83], [-2.29, 2.28, 11.78], [-2.29, 2.29, 14.07], [0.0, 11.43, 14.07], [2.29, 9.15, 14.07], [0.0, 9.15, 16.35], [-2.29, 2.29, 16.35], [-2.29, 2.29, 18.64], [0.0, 11.43, 18.64], [2.29, 9.15, 18.64], [0.0, 9.15, 20.93], [-2.29, 2.29, 20.93], [-2.29, 2.29, 23.21], [0.0, 11.43, 23.21], [2.29, 9.15, 23.21], [-0.05, 9.07, 25.08], [-2.01, 1.83, 25.41], [2.02, 10.27, 27.66], [-4.21, 2.12, 26.83], [0.5, 8.26, 27.61], [3.64, 8.69, 50.33], [0.23, 7.57, 49.86], [3.65, 8.71, 47.86], [1.36, 9.85, 47.82], [2.51, 6.42, 47.81], [0.22, 7.56, 45.66], [3.65, 8.7, 45.29], [0.22, 7.56, 42.61], [3.65, 8.71, 42.24], [0.22, 7.56, 40.09], [2.5, 6.42, 40.09], [1.36, 9.85, 40.09], [-3.21, 6.42, 37.93], [0.22, 7.56, 37.57], [3.65, 8.7, 34.88], [0.22, 7.56, 34.52], [-3.19, 6.39, 32.44], [-0.87, 5.32, 32.33], [-2.12, 8.75, 32.32], [-0.05, 7.89, 29.98], [-3.57, 6.2, 30.0], [1.35, 4.12, 50.33], [-2.06, 3.0, 49.86], [1.36, 4.14, 47.86], [-0.92, 5.28, 47.82], [0.22, 1.85, 47.81], [-2.07, 2.99, 45.66], [1.36, 4.13, 45.29], [-2.07, 2.99, 42.61], [1.36, 4.13, 42.24], [-2.07, 2.99, 40.09], [0.22, 1.85, 40.09], [-0.93, 5.28, 40.09], [-0.93, 10.99, 37.93], [-2.07, 2.99, 37.57], [1.36, 4.13, 34.88], [-2.07, 2.99, 34.52], [-0.94, 11.03, 32.4], [1.34, 9.83, 32.39], [-4.37, 4.14, 32.59], [-1.55, 3.7, 29.57], [-0.47, 11.38, 29.88], [-0.93, 10.98, 50.33], [-4.35, 9.85, 49.86], [-0.92, 10.99, 47.86], [-3.21, 12.14, 47.82], [-2.07, 8.7, 47.81], [-4.36, 9.85, 45.66], [-0.93, 10.99, 45.29], [-4.36, 9.85, 42.61], [-0.93, 10.99, 42.24], [-4.36, 9.85, 40.09], [-2.07, 8.7, 40.09], [-3.22, 12.14, 40.09], [1.36, 4.13, 37.93], [-4.36, 9.85, 37.57], [-0.93, 10.99, 34.88], [-4.36, 9.85, 34.52], [1.42, 4.13, 32.38], [-5.49, 7.54, 32.57], [2.53, 6.45, 32.26], [-4.31, 9.39, 29.85], [1.71, 3.99, 29.9], [-3.22, 6.41, 50.33], [-6.63, 5.28, 49.86], [-3.21, 6.42, 47.86], [-5.5, 7.56, 47.82], [-4.35, 4.13, 47.81], [-6.64, 5.27, 45.66], [-3.21, 6.42, 45.29], [-6.64, 5.28, 42.61], [-3.21, 6.42, 42.24], [-6.64, 5.28, 40.09], [-4.36, 4.13, 40.09], [-5.5, 7.56, 40.09], [3.64, 8.7, 37.93], [-6.64, 5.27, 37.57], [-3.21, 6.42, 34.88], [-6.64, 5.28, 34.52], [3.58, 8.72, 32.5], [-3.28, 12.13, 32.2], [0.17, 1.81, 32.25], [-6.53, 5.18, 30.26], [3.22, 8.8, 29.14]], "largest_force_eV_per_A": 0.073}, "notes_on_the_results": {"warnings": ["In the slab of Ba₂HfS₄, the elements' potentials have shifted from the bulk's by amounts that differ by 0.42 eV, and their mean places its edges.", "The joined cell has rearranged, moving an atom of F in CsHgF₃ by 2.0 Å, and another search could end elsewhere.", "The crystals have begun to react or mix, and the values include that. These atoms have lost at least half of their shortest bonds to their own crystal, and are bonded to the other: 2 F of CsHgF₃ (from Hg to Ba) and 1 S of Ba₂HfS₄ (from Hf to Hg)."]}, "run_times": ["structure search with the learned potential PET-MAD and D3 (209 atoms): 894 s on 16 vCPUs (AMD EPYC).", "r²SCAN+rVV10 potentials and edges of a bulk crystal in our DFT code, 2 runs (5 to 7 atoms): 5 to 10 s each on 16 vCPUs (AMD EPYC).", "HSE06 band edges of a bulk crystal in our DFT code, 2 runs (5 to 7 atoms): 5 to 9 s each on 16 vCPUs (AMD EPYC).", "r²SCAN+rVV10 relaxation of a slab in our DFT code, 5 runs (84 to 209 atoms): 98 to 1,485 s each on 16 vCPUs (AMD EPYC, Intel Xeon).", "r²SCAN+rVV10 single point of a slab in our DFT code, 5 runs (84 to 209 atoms): 38 to 395 s each on 16 vCPUs (AMD EPYC)."]}